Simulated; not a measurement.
{"formula": "ScPd3Au4", "space_group": "Immm", "property": "Bader charges", "method": {"name": "r²SCAN, with Bader's analysis of the density", "program": "our DFT code", "known_error": "In our tests on over 100 crystals, our DFT code's and VASP's mean charges of an element differed by 0.01 e in the median, and by about 0.3 e at most, in perchlorates, where our DFT code's match a calculation with all the electrons."}, "notes": ["Sites are numbered by element in the order of the structure's list, and are given only where an element's atoms differ by 0.05 e or more.", "A Bader charge is not an oxidation state: in a salt it's usually smaller, and in an alloy it also counts how the atoms share the space.", "Our own script averages the atoms' charges, and gives any maximum of the density on a bond between two like atoms of a non-metal or metalloid to those atoms.", "Electrons between the atoms, as in an electride, count as an atom's unless the density has a maximum there.", "The values leave out spin–orbit coupling."], "values": {"mean_charges_e": {"Sc": 1.71, "Pd": -0.27, "Au": -0.23}, "charges_of_unlike_sites_e": {"Pd1": -0.39, "Pd2": -0.21, "Au1": -0.07, "Au2": -0.38}, "mean_basin_volumes_Å3": {"Sc": 9.8, "Pd": 16.7, "Au": 18.2}}, "structure": {"cell": {"a": 3.945, "b": 4.076, "c": 16.541}, "sites": [["Sc", "2a", 0, 0, 0], ["Pd", "2c", 0.5, 0.5, 0], ["Pd", "4j", 0.5, 0, 0.1209], ["Au", "4i", 0, 0, 0.2534], ["Au", "4j", 0.5, 0, 0.3784]], "relaxed_in": "r²SCAN", "starting_structure": "a guess, made by putting other elements into another crystal's structure, and relaxing or resizing it with learned potentials"}, "ground_state": {"method": "r²SCAN", "program": "our DFT code", "energy_above_hull_meV_per_atom": 6, "magnetic_order": "none"}, "run_times": {"this_property": ["Our DFT code, r²SCAN single point with Bader charges (8 atoms, 675 k-points): 39 s on 4 vCPUs (AMD EPYC)."]}}